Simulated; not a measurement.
{"series": "Adsorption of the radicals CH3, NH2, OH and F on GaN(0001), with NH₂ on three in four of the top Ga atoms and NH₃ on the rest", "what_changes": "the element", "about": "These values are gathered from the members' own records, and the series may have further members that aren't given here. A pair of members is compared in the methods that have both. The methods disagree on it if two put it in opposite orders, each by more than any stated margin, and it's otherwise too close to tell if one is within that margin. Signs are counted likewise. A percentage is null where the mean size is within the margin. Agreement between methods doesn't show that they're right.", "quantities": [{"quantity": "adsorption energy, in eV", "methods_and_checks": ["Plane-wave PAW DFT, with one adsorbate in a periodic slab's cell. A learned potential proposed the poses, r²SCAN+rVV10 relaxed the best, and the other functionals took its lowest structure, which they relaxed again on metals and left as it was elsewhere, so another form may be lower in them. Each value is for the lowest structure found in which the adsorbate stays whole, counted from the clean slab and the free adsorbate, and is negative for binding. A member that reacted in every start, or in effect in its lowest structure, is missing. Reactions weren't searched for and no barrier was calculated, so a member with no remark on a lower product may be only metastable too. Members can also differ in their cell, as each one's coverage shows, and unlike surfaces in their slab's thickness and in how fully they're ended."], "members": [{"member": "NH2", "note": "1.0 per nm²; hydrogen-bonded; its class is unchecked against measurements", "r²SCAN+rVV10": -0.27, "rev-vdW-DF2": -0.3, "RPBE-D3": -0.3, "HSE06-D3": -0.21, "ωB97M-V": -0.21}, {"member": "OH", "note": "1.0 per nm²; O partly bonded to the surface's N at 2.28 Å, hydrogen-bonded; the search also met a lower product of a reaction, at -1.09 eV in r²SCAN+rVV10; its class is unchecked against measurements", "r²SCAN+rVV10": -0.62, "rev-vdW-DF2": -0.81, "RPBE-D3": -0.69, "HSE06-D3": -0.41, "ωB97M-V": -0.29}, {"member": "F", "note": "1.0 per nm²; hydrogen-bonded; the search also met a lower product of a reaction, at -2.15 eV in r²SCAN+rVV10; its class is unchecked against measurements", "r²SCAN+rVV10": -2.11, "rev-vdW-DF2": -2.33, "RPBE-D3": -2.07, "HSE06-D3": -1.82, "ωB97M-V": -1.67}], "agreement": {"margin": 0.05, "all methods": {"on_each_member's_sign": {"agree": 3, "disagree": 0}, "on_each_pair's_order": {"agree": 3, "disagree": 0}}, "rev-vdW-DF2 against r²SCAN+rVV10": {"on_each_member's_sign": {"agree": 3, "disagree": 0}, "on_each_pair's_order": {"agree": 3, "disagree": 0}, "mean_difference": -0.147, "mean_absolute_difference_as_percent_of_the_mean_size": 14.7, "mean_absolute_difference_in_changes_between_members_as_percent_of_their_mean_size": 10.3}, "RPBE-D3 against r²SCAN+rVV10": {"on_each_member's_sign": {"agree": 3, "disagree": 0}, "on_each_pair's_order": {"agree": 3, "disagree": 0}, "mean_difference": -0.02, "mean_absolute_difference_as_percent_of_the_mean_size": 4.7, "mean_absolute_difference_in_changes_between_members_as_percent_of_their_mean_size": 6.0}, "HSE06-D3 against r²SCAN+rVV10": {"on_each_member's_sign": {"agree": 3, "disagree": 0}, "on_each_pair's_order": {"agree": 3, "disagree": 0}, "mean_difference": 0.187, "mean_absolute_difference_as_percent_of_the_mean_size": 18.7, "mean_absolute_difference_in_changes_between_members_as_percent_of_their_mean_size": 12.5}, "ωB97M-V against r²SCAN+rVV10": {"on_each_member's_sign": {"agree": 3, "disagree": 0}, "on_each_pair's_order": {"agree": 3, "disagree": 0}, "mean_difference": 0.277, "mean_absolute_difference_as_percent_of_the_mean_size": 27.7, "mean_absolute_difference_in_changes_between_members_as_percent_of_their_mean_size": 20.7}}}]}